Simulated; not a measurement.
{"subject": "The ideal tensile strength of the Σ59 (7-13)[11-2] symmetric tilt boundary of Cu (fcc)", "series": ["Tensile strength of grain boundaries in Cu (fcc): symmetric tilt about [11-2]", "Tensile strength of the Σ59 (7-13)[11-2] symmetric tilt boundary in fcc crystals"], "method": "Plane-wave PAW DFT in VASP 6.6.1 (our patched build, which its runs name), at 0 K, without vibrations or spin–orbit coupling. A periodic bicrystal is stretched along its boundaries' normal, with its width held at the bulk's and no shear strain, and its atoms are relaxed at each step. The strength is the highest normal stress on that path. r²SCAN, PBEsol and RPBE each have a path of their own, on their own lattice and with their own random shaking. The cell is too small for a crack or a dislocation to start locally, so this is an ideal strength, far above a real one. The cell has 52 sites, is 4.4 Å across at its narrowest, and has two equivalent boundaries about 12 Å apart. Their starting form was proposed by a search on potentials, relaxed by DFT in our DFT code, and scaled to VASP's lattice. Strains count from that clean cell's height. The steps are of 3% strain, until the stress has fallen by a fifth, or for three steps after its highest. A bicrystal goes on past such a fall while it has slid more than it has opened, and for up to six steps after its highest while its stress is rising again. Two more, of 1.5% and 0.75%, then start from the highest point so far, and from any earlier peak that it fell a fifth from. Each step's start is shaken by 0.02 Å, and relaxed without symmetry, by an optimiser of ours, to 0.008 eV/Å, or until its stress is 30% under the highest. So a stress that is marked as not fully relaxed shows only where we stopped, and might have fallen to nothing. No test for saddles follows, and the highest point usually lies slightly past an instability. The perfect crystal is stretched along the same direction, but unshaken and in its smallest cell, so no slip or longer wave can lower its strength. The datasets are Cu, the cutoff is 450 eV, and the Gaussian smearing is 0.15 eV. The bicrystal's mesh is 7×5×1. Stresses are corrected for the basis's own (Pulay) stress, which was found from the bulk's energies, and is +0.9 GPa in r²SCAN. The k-points that are listed for the lattice's runs are counted before the crystal's symmetry reduced them. The paths have no spin.", "known_errors": "In our tests, other shaking and a finer k-mesh changed 15 strengths of six boundaries by a median 2%, but one by over 10% (Cu with Bi), and moved Cu's stresses before the peak by up to 9% of its strength, and Al's by about 5%. Merely rerunning an Ir boundary that rearranges changed its strength by up to 12%. Doubling the cell's narrow side lowered the strength of Mo's Σ5 (310) by 11%, and made the Σ3 (111) of Mo and W give way sooner too, but didn't change that of NiAl's Σ5 (310). A second code, our DFT code, with the unstretched cell's height and shear relaxed, gave seven r²SCAN strengths from 5% lower to 0.5% higher. ", "lab_check": "Ideal strengths of grain boundaries have no lab check, as real ones fail from flaws at far lower stresses.", "doubts": ["Some of these results are doubtful; see the notes after them."], "the_perfect_crystal": {"strain_percent_and_stress_GPa": {"r²SCAN": [[0.0, 0.1], [3.0, 5.9], [6.0, 10.5], [9.0, 14.3], [12.0, 17.2], [15.0, 19.4], [18.0, 20.9], [21.0, 21.8], [24.0, 22.4], [27.0, 22.9], [30.0, 23.1], [31.5, 23.1], [32.25, 23.1], [33.0, 23.1], [36.0, 22.9], [39.0, 22.7]], "PBEsol": [[0.0, 0.1], [3.0, 6.1], [6.0, 10.9], [9.0, 14.7], [12.0, 17.8], [15.0, 20.1], [18.0, 21.6], [21.0, 22.6], [24.0, 23.3], [27.0, 23.7], [30.0, 24.0], [33.0, 24.0], [33.75, 24.0], [34.5, 24.0], [36.0, 23.9], [39.0, 23.7], [42.0, 23.5]], "RPBE": [[0.0, 0.0], [3.0, 4.4], [6.0, 8.0], [9.0, 10.8], [12.0, 13.1], [15.0, 14.7], [18.0, 15.8], [21.0, 16.5], [24.0, 17.0], [27.0, 17.4], [30.0, 17.5], [30.75, 17.5], [31.5, 17.5], [33.0, 17.5], [36.0, 17.4], [39.0, 17.2]]}, "strength_GPa": {"r²SCAN": 23.1, "PBEsol": 24.0, "RPBE": 17.5}, "r²SCAN_at_the_highest_stress": {"mean_sideways_stress_GPa": 16.9, "shear_stress_on_the_plane_GPa": 1.0}}, "the_boundary": {"strain_percent_and_stress_GPa": {"r²SCAN": [[0.0, -0.8], [3.0, 4.3], [6.0, 8.9], [9.0, 12.8], [12.0, 13.7], [15.0, 15.3], [18.0, 16.5], [21.0, 17.0], [21.75, 17.0], [22.5, 16.8], [24.0, 15.5], [27.0, 12.1, "not fully relaxed"]], "PBEsol": [[0.0, -0.7], [3.0, 4.6], [6.0, 9.3], [9.0, 13.3], [12.0, 16.5], [15.0, 18.5], [18.0, 18.8], [21.0, 18.4], [24.0, 19.5], [27.0, 19.8], [27.75, 19.7], [28.5, 14.0, "not fully relaxed"], [30.0, 13.6, "not fully relaxed"]], "RPBE": [[0.0, -0.8], [3.0, 3.2], [6.0, 6.7], [9.0, 9.7], [12.0, 11.9], [15.0, 11.4], [18.0, 12.3], [21.0, 12.7], [21.75, 12.6], [22.5, 12.4], [24.0, 11.1], [27.0, 10.3], [30.0, 9.0, "not fully relaxed"]]}, "last_stress_before_it_first_gave_way_GPa": {"PBEsol": 18.8, "RPBE": 11.9}, "strength_GPa": {"r²SCAN": 17.0, "PBEsol": 19.8, "RPBE": 12.7}, "r²SCAN_at_the_highest_stress": {"mean_sideways_stress_GPa": 12.1, "shear_stress_on_the_plane_GPa": 0.0}, "r²SCAN_structures": {"most_stretched_bond": {"atoms": "Cu–Cu", "length_A": {"at_0_percent": 2.49, "at_the_highest_stress": 4.23}, "its_nearer_atom_from_a_boundary_A": 1.2}, "roomiest_hole": {"at_0_percent": {"radius_to_the_nearest_nucleus_A": 2.1, "that_atom's_first_distance_from_a_boundary_A": 1}, "at_the_highest_stress": {"radius_to_the_nearest_nucleus_A": 2.5, "that_atom's_first_distance_from_a_boundary_A": 0}, "at_27_percent_not_fully_relaxed": {"radius_to_the_nearest_nucleus_A": 3.0, "that_atom's_first_distance_from_a_boundary_A": 1}}, "largest_sideways_slip_between_neighbours_A": {"at_the_highest_stress": 1.6, "at_27_percent_not_fully_relaxed": 2.4}}}, "result": {"strength_GPa": {"r²SCAN": 17.0, "PBEsol": 19.8, "RPBE": 12.7}, "change_from_the_perfect_crystal_percent": {"r²SCAN": -26.3, "PBEsol": -17.7, "RPBE": -27.7}, "agreement": "The methods span 36% of the highest strength. In r²SCAN, PBEsol and RPBE it's weaker than the perfect crystal. In r²SCAN, PBEsol and RPBE a boundary rearranged before its highest stress, so that comparison is less sure."}, "structure": {"about": "The bicrystal at its highest stress, relaxed in r²SCAN, in Cartesian Å. Its boundaries began near 0.5 and 0.0 of its height.", "cell": [[4.388, 0.0, 0.0], [0.731, 5.618, 0.0], [0.0, 0.0, 30.161]], "atoms": ["Cu 3.33 1.83 0.00", "Cu 3.88 4.25 0.01", "Cu 1.58 3.52 1.33", "Cu 4.11 0.14 2.11", "Cu 3.71 2.71 2.42", "Cu 2.72 4.95 3.23", "Cu 1.47 1.84 3.53", "Cu 0.58 4.13 4.20", "Cu 3.66 0.98 4.57", "Cu 2.82 3.29 5.26", "Cu 1.47 0.12 5.67", "Cu 0.66 2.45 6.27", "Cu 4.41 4.88 6.72", "Cu 2.89 1.60 7.31", "Cu 2.24 4.03 7.77", "Cu 0.72 0.75 8.35", "Cu 4.47 3.17 8.80", "Cu 3.66 5.50 9.40", "Cu 2.31 2.34 9.82", "Cu 1.47 4.65 10.51", "Cu 4.55 1.50 10.87", "Cu 3.66 3.79 11.55", "Cu 2.41 0.68 11.85", "Cu 1.42 2.92 12.66", "Cu 1.02 5.49 12.96", "Cu 3.55 2.11 13.75", "Cu 1.25 1.38 15.08", "Cu 1.79 3.80 15.08", "Cu 3.54 2.11 16.40", "Cu 1.01 5.49 17.19", "Cu 1.41 2.92 17.50", "Cu 2.41 0.68 18.30", "Cu 3.65 3.80 18.61", "Cu 4.54 1.50 19.28", "Cu 1.46 4.65 19.64", "Cu 2.30 2.34 20.33", "Cu 3.66 5.50 20.75", "Cu 4.46 3.18 21.35", "Cu 0.71 0.75 21.80", "Cu 2.23 4.03 22.38", "Cu 2.88 1.60 22.85", "Cu 4.40 4.88 23.43", "Cu 0.65 2.45 23.88", "Cu 1.46 0.13 24.48", "Cu 2.81 3.29 24.90", "Cu 3.65 0.98 25.59", "Cu 0.57 4.13 25.95", "Cu 1.47 1.84 26.62", "Cu 2.71 4.95 26.93", "Cu 3.71 2.71 27.74", "Cu 4.11 0.14 28.04", "Cu 1.58 3.52 28.83"]}, "notes_on_the_results": {"doubts": ["In r²SCAN, the boundary left its starting form before its highest stress, as neighbours slid by over 1 Å, so that is a rearranged structure's.", "In PBEsol and RPBE, the boundary gave way in part before its highest stress, so that is a rearranged structure's, and may depend much on the steps and the shaking."]}, "run_times": ["r²SCAN stresses of the perfect crystal, for its lattice, in VASP (1 atoms): 138 s on 16 vCPUs (AMD EPYC).", "PBEsol stresses of the perfect crystal, for its lattice, in VASP (1 atoms): 50 s on 16 vCPUs (AMD EPYC).", "RPBE stresses of the perfect crystal, for its lattice, in VASP (1 atoms): 86 s on 16 vCPUs (AMD EPYC).", "r²SCAN relaxation in VASP, 12 runs (52 atoms): 3,032 to 23,024 s each on 32 vCPUs (AMD EPYC, Intel Xeon).", "PBEsol relaxation in VASP, 13 runs (52 atoms): 813 to 9,652 s each on 32 vCPUs (AMD EPYC, Intel Xeon).", "RPBE relaxation in VASP, 13 runs (52 atoms): 871 to 4,148 s each on 32 vCPUs (AMD EPYC, Intel Xeon).", "r²SCAN relaxation in VASP, 16 runs (1 atoms): 111 to 238 s each on 16 vCPUs (AMD EPYC, Intel Xeon).", "PBEsol relaxation in VASP, 17 runs (1 atoms): 36 to 74 s each on 16 vCPUs (AMD EPYC, Intel Xeon).", "RPBE relaxation in VASP, 16 runs (1 atoms): 46 to 84 s each on 16 vCPUs (AMD EPYC, Intel Xeon)."]}